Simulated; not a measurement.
{"series": "The ideal strength of C40 crystals in shear on (0 0 0 1) along [0 1 -1 0]", "what_changes": "the crystal", "about": "These values are gathered from the members' own records, and the series may have further members that aren't given here. A pair of members is compared in the methods that have both. The methods disagree on it if two put it in opposite orders, each by more than any stated margin, and it's otherwise too close to tell if one is within that margin. Signs are counted likewise. A percentage is null where the mean size is within the margin. Agreement between methods doesn't show that they're right.", "quantities": [{"quantity": "the peak stress, in GPa", "methods_and_checks": [{"for": ["C40 TiSi2", "C40 VSi2", "C40 NbSi2", "C40 MoSi2", "C40 TaSi2"], "about": "The ideal strength is the first peak of the true stress against the engineering strain, along a path that keeps the cell's periodicity and the symmetry that the load leaves. It is an upper bound for a crystal with no defects, and real ones usually fail far below it. Each functional followed its own path in VASP 6.6.1 (a patched build). On the cases calculated so far, the main method missed its check against published measurements, most of them taken from abstracts or at second hand: a crystal's lowest limit in shear differed from the stress at an indenter's first pop-in by 38% (1.9 GPa) at the median of 22 crystals, and was the higher in 12, and the order was right in 83% of the pairs whose measurements differ by over 30%."}, {"for": ["C40 CrSi2"], "about": "The ideal strength is the first peak of the true stress against the engineering strain, along a path that keeps the cell's periodicity and the symmetry that the load leaves. It is an upper bound for a crystal with no defects, and real ones usually fail far below it. Each functional followed its own path in VASP 6.6.1 (a patched build), but any value of HSE06's is an estimate from a single point. On the cases calculated so far, the main method missed its check against published measurements, most of them taken from abstracts or at second hand: a crystal's lowest limit in shear differed from the stress at an indenter's first pop-in by 38% (1.9 GPa) at the median of 22 crystals, and was the higher in 12, and the order was right in 83% of the pairs whose measurements differ by over 30%."}], "members": [{"member": "C40 TiSi2", "r2SCAN": 15.0, "PBEsol": 14.7, "RPBE": 13.1}, {"member": "C40 VSi2", "r2SCAN": 24.6, "PBEsol": 23.4, "RPBE": 21.6}, {"member": "C40 CrSi2", "note": "In r²SCAN the path becomes unstable at about 20.7% strain and 27.8 GPa, which is 99% of its highest stress, by a long elastic wave that runs along about (0, 0, 1) in x, y and z and moves the atoms along (-1, 0, -0.2). Beyond that the crystal would leave this path. It may fail there, or turn into a less symmetric form that carries more, which wasn't followed.", "r2SCAN": 28.0, "PBEsol": 24.6, "RPBE": 23.1, "HSE06": 34.3}, {"member": "C40 NbSi2", "r2SCAN": 23.0, "PBEsol": 21.9, "RPBE": 20.3}, {"member": "C40 MoSi2", "note": "This crystal was treated as a metal, though r²SCAN gives it a gap of about 0.2 eV, so no hybrid was run.", "r2SCAN": 27.4, "PBEsol": 25.1, "RPBE": 23.5}, {"member": "C40 TaSi2", "r2SCAN": 21.9, "PBEsol": 20.5, "RPBE": 18.8}], "agreement": {"margin": 0.2, "all methods": {"on_each_member's_sign": {"agree": 6, "disagree": 0}, "on_each_pair's_order": {"agree": 14, "disagree": 1}}, "PBEsol against r2SCAN": {"on_each_member's_sign": {"agree": 6, "disagree": 0}, "on_each_pair's_order": {"agree": 14, "disagree": 1}, "mean_difference": -1.62, "mean_absolute_difference_as_percent_of_the_mean_size": 6.9, "mean_absolute_difference_in_changes_between_members_as_percent_of_their_mean_size": 23.2}, "RPBE against r2SCAN": {"on_each_member's_sign": {"agree": 6, "disagree": 0}, "on_each_pair's_order": {"agree": 14, "disagree": 1}, "mean_difference": -3.25, "mean_absolute_difference_as_percent_of_the_mean_size": 13.9, "mean_absolute_difference_in_changes_between_members_as_percent_of_their_mean_size": 22.5}}}, {"quantity": "the strain at the peak, in per cent", "methods_and_checks": [{"for": ["C40 TiSi2", "C40 VSi2", "C40 NbSi2", "C40 MoSi2", "C40 TaSi2"], "about": "The ideal strength is the first peak of the true stress against the engineering strain, along a path that keeps the cell's periodicity and the symmetry that the load leaves. It is an upper bound for a crystal with no defects, and real ones usually fail far below it. Each functional followed its own path in VASP 6.6.1 (a patched build). On the cases calculated so far, the main method missed its check against published measurements, most of them taken from abstracts or at second hand: a crystal's lowest limit in shear differed from the stress at an indenter's first pop-in by 38% (1.9 GPa) at the median of 22 crystals, and was the higher in 12, and the order was right in 83% of the pairs whose measurements differ by over 30%."}, {"for": ["C40 CrSi2"], "about": "The ideal strength is the first peak of the true stress against the engineering strain, along a path that keeps the cell's periodicity and the symmetry that the load leaves. It is an upper bound for a crystal with no defects, and real ones usually fail far below it. Each functional followed its own path in VASP 6.6.1 (a patched build), but any value of HSE06's is an estimate from a single point. On the cases calculated so far, the main method missed its check against published measurements, most of them taken from abstracts or at second hand: a crystal's lowest limit in shear differed from the stress at an indenter's first pop-in by 38% (1.9 GPa) at the median of 22 crystals, and was the higher in 12, and the order was right in 83% of the pairs whose measurements differ by over 30%."}], "members": [{"member": "C40 TiSi2", "r2SCAN": 23.5, "PBEsol": 24.5, "RPBE": 24.0}, {"member": "C40 VSi2", "r2SCAN": 21.0, "PBEsol": 21.0, "RPBE": 21.0}, {"member": "C40 CrSi2", "note": "In r²SCAN the path becomes unstable at about 20.7% strain and 27.8 GPa, which is 99% of its highest stress, by a long elastic wave that runs along about (0, 0, 1) in x, y and z and moves the atoms along (-1, 0, -0.2). Beyond that the crystal would leave this path. It may fail there, or turn into a less symmetric form that carries more, which wasn't followed.", "r2SCAN": 21.0, "PBEsol": 19.2, "RPBE": 20.2}, {"member": "C40 NbSi2", "r2SCAN": 21.0, "PBEsol": 20.5, "RPBE": 20.1}, {"member": "C40 MoSi2", "note": "This crystal was treated as a metal, though r²SCAN gives it a gap of about 0.2 eV, so no hybrid was run.", "r2SCAN": 22.3, "PBEsol": 21.0, "RPBE": 21.0}, {"member": "C40 TaSi2", "r2SCAN": 19.2, "PBEsol": 18.7, "RPBE": 18.5}], "agreement": {"margin": 2.0, "all methods": {"on_each_member's_sign": {"agree": 6, "disagree": 0}, "on_each_pair's_order": {"agree": 5, "disagree": 0, "too_close_to_tell": 10}}, "PBEsol against r2SCAN": {"on_each_member's_sign": {"agree": 6, "disagree": 0}, "on_each_pair's_order": {"agree": 5, "disagree": 0, "too_close_to_tell": 10}, "mean_difference": -0.517, "mean_absolute_difference_as_percent_of_the_mean_size": 4.0, "mean_absolute_difference_in_changes_between_members_as_percent_of_their_mean_size": null}, "RPBE against r2SCAN": {"on_each_member's_sign": {"agree": 6, "disagree": 0}, "on_each_pair's_order": {"agree": 5, "disagree": 0, "too_close_to_tell": 10}, "mean_difference": -0.533, "mean_absolute_difference_as_percent_of_the_mean_size": 3.3, "mean_absolute_difference_in_changes_between_members_as_percent_of_their_mean_size": null}}}]}